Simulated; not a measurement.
{"formula": "LiH2F3", "space_group": "Pnma", "property": "effective masses", "method": {"name": "r²SCAN+rVV10 without spin–orbit coupling or phonons, as the bare bands' conductivity masses, averaged over each edge's carriers at 300 K", "program": "The DFT code and BoltzTraP2 26.3.1", "known_error": "We have no test on bands as narrow as its holes', whose masses depend strongly on the functional, and whose real carriers often hop as small polarons, while in our tests the electrons' masses of 12 semiconductors were 8% off HSE06's."}, "notes": ["The layers lie in the ab plane.", "A carrier's mass is the harmonic mean over directions.", "The distance to the next band is the least at one k-point, among the states within 0.1 eV of the edge.", "The remaining notes are on the crystal's structure and ground state.", "The gap of a halide in r²SCAN+rVV10 is typically 25 to 35% too narrow, by our tests."], "values": {"electron_mass_mₑ": 0.66, "electron_masses_by_direction_mₑ": {"along a": 0.63, "along c": 0.67, "along b": 0.69}, "electron_mass_within_layers_mₑ": 0.66, "electron_density_of_states_mass_mₑ": 0.66, "effective_density_of_conduction_states_at_300_K_per_cm3": 1.3e+19, "conduction_bottom_at": "Γ", "distance_to_the_next_conduction_band_eV": 1.15, "hole_mass_mₑ": 4.8, "hole_masses_by_direction_mₑ": {"along b": 2.0, "along c": 13, "along a": 19}, "hole_mass_within_layers_mₑ": 3.7, "hole_density_of_states_mass_mₑ": 8.1, "effective_density_of_valence_states_at_300_K_per_cm3": 5.8e+20, "valence_top_at": "Γ", "distance_to_the_next_valence_band_eV": 0.0}, "structure": {"cell": {"a": 7.19, "b": 2.957, "c": 8.978}, "sites": [["Li", "4c", 0.1288, 0.25, 0.2304], ["H", "4c", 0.0925, 0.25, 0.6137], ["H", "4c", 0.3325, 0.25, 0.459], ["F", "4c", 0.2807, 0.25, 0.6019], ["F", "4c", 0.3704, 0.25, 0.3509], ["F", "4c", 0.4549, 0.25, 0.8685]], "relaxed_in": "r²SCAN+rVV10", "starting_structure": "a guess, made by putting other elements into another crystal's structure, and relaxing or resizing it with learned potentials"}, "ground_state": {"method": "r²SCAN+rVV10", "program": "dft", "energy_above_hull_meV_per_atom": 0, "magnetic_order": "none"}, "run_times": {"this_property": ["r²SCAN+rVV10 single point with band energies, 5 runs (24 atoms, 60 k-points): from 5 s (bands at 60 k-points) to 9 s (bands at 320 k-points) on 16 vCPUs (AMD EPYC), summing to 35 s.", "r²SCAN+rVV10 single point with band energies (24 atoms, 60 k-points, bands at 1 k-point): 7 s on 4 vCPUs (Intel Xeon).", "BoltzTraP2, band interpolation and Boltzmann transport (24 atoms, 13 bands, 261 irreducible k-points): 8 s on 4 vCPUs (Intel Xeon).", "Together these used 10 vCPU-minutes."]}}